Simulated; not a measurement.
{"formula": "Ba2TmAg5S6", "space_group": "C2/m", "property": "effective masses", "method": {"name": "r²SCAN without spin–orbit coupling or phonons, as the bare bands' conductivity masses, averaged over each edge's carriers at 300 K", "program": "Our DFT code and BoltzTraP2 26.3.1", "known_error": "We have no test with 4f electrons in the core, and in our tests against HSE06 with spin–orbit coupling, r²SCAN's mean masses were 8% off for the electrons of 12 semiconductors and 13% off for the holes of nine, which were mostly too light."}, "notes": ["A carrier's mass is the harmonic mean over directions.", "The distance to the next band is the least at one k-point, among the states within 0.1 eV of the edge.", "Real 4f levels, which are left out, can lie within the gap, and then take the place of a band edge.", "Coordinates of k are in the reciprocal axes of the conventional cell.", "The remaining notes are on the crystal's structure and ground state.", "Tm is calculated as trivalent, with its 4f electrons held in the core, so their moment and levels are left out. Its PAW file is pslibrary's, regenerated with an added f projector that was set by agreement with VASP.", "Tm's empty 4f level may really lie below the conduction band, and narrow the gap.", "r²SCAN puts Cu's and Ag's filled d levels too high, so such a compound's gap is typically 0.6 to 1.1 eV too narrow, and can close."], "values": {"electron_mass_mₑ": 0.54, "electron_masses_by_direction_mₑ": {"along b": 0.33, "at 9° from [10−1]": 0.55, "at 21° from [101]": 1.3}, "electron_density_of_states_mass_mₑ": 0.58, "effective_density_of_conduction_states_at_300_K_per_cm3": 1.1e+19, "conduction_bottom_at": "zone-boundary point k = (1, 0, −0.5)", "distance_to_the_next_conduction_band_eV": 0.61, "hole_mass_mₑ": 1.1, "hole_masses_by_direction_mₑ": {"along b": 0.61, "at 23° from c": 1.3, "at 13° from [101]": 2.6}, "hole_density_of_states_mass_mₑ": 1.1, "effective_density_of_valence_states_at_300_K_per_cm3": 3e+19, "valence_top_at": "Γ", "distance_to_the_next_valence_band_eV": 0.33}, "structure": {"cell": {"a": 13.922, "b": 4.158, "c": 11.213, "beta": 95.3}, "sites": [["Ag", "2a", 0, 0, 0], ["Ag", "4i", 0.0185, 0, 0.2514], ["Ag", "4i", 0.3561, 0, 0.0445], ["Ba", "4i", 0.2547, 0, 0.7021], ["Tm", "2d", 0, 0.5, 0.5], ["S", "4i", 0.1231, 0, 0.4539], ["S", "4i", 0.1589, 0, 0.1008], ["S", "4i", 0.4124, 0, 0.2709]], "relaxed_in": "r²SCAN", "starting_structure": "a guess, made by putting other elements into another crystal's structure, and relaxing or resizing it with learned potentials"}, "ground_state": {"method": "r²SCAN", "program": "our DFT code", "energy_above_hull_meV_per_atom": 0, "magnetic_order_without_4f_moments": "none"}, "run_times": {"this_property": ["Our DFT code, r²SCAN single point with band energies, 6 runs (14 atoms, 36 k-points): from 13 s (bands at 257 k-points) to 47 s (bands at 320 k-points) on 16 vCPUs, summing to 2.7 min.", "BoltzTraP2, band interpolation and Boltzmann transport (14 atoms, 4 bands, 647 irreducible k-points): 25 s on 4 vCPUs (AMD EPYC).", "Together these used 45 vCPU-minutes."]}}